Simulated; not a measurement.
{"formula": "MgHf2O5", "space_group": "Cmcm", "property": "orbital make-up of the electronic states", "method": {"name": "r²SCAN, with Löwdin's projections of the states", "program": "our DFT code", "known_error": "In our tests on 61 crystals, our DFT code and VASP agreed within 0.05 eV on a centre and 1 point on a share nine times in ten, but another choice of orbitals often changes a share by 10 to 60% of itself, and typically moves a centre by 0.1 eV, or by 0.3 for an early metal's d and 0.7 for a metal's p."}, "notes": ["Our DFT code projects the states on free atoms' orbitals, made orthogonal by Löwdin's method, and our own script averages over energy, so counts and shares are approximate.", "A shell's centre is the mean energy of the middle 80% of its filled states, over all its element's atoms, and its marks are the means around their 10% and 90% points. Its count includes its share of the bonds, so a formally empty shell has one too.", "What a shell has below the lowest energy that is counted, as in the 2s bands of N, O and F, is left out, so its count can be short.", "Energies are from the valence-band top, and states are counted down to −12 eV. A shell may have gaps between its marks, so its centre is a mean and needn't be a level. Weight in a distant band can pull a mark far out, and the centre too.", "The shares of the highest filled and the lowest empty state are means over any states that are degenerate with them. Those within 0.3 eV can differ, since a flatter band nearby can outweigh that state.", "The rest of the states lies in shells that aren't named, such as most elements' outer s, or in no orbital, as between the atoms. At the lowest empty state it is so large that the named shells are a poor description. Most metals' empty p shells aren't projected on, so their neighbours' counts and shares take in part of that weight.", "These states are calculated without spin–orbit coupling, which would split Hf 5d.", "The remaining notes are on the crystal's structure and ground state.", "The gap in r²SCAN is typically 20 to 30% too narrow, by our tests."], "structure": {"cell": {"a": 3.953, "b": 10.297, "c": 10.407}, "sites": [["Mg", "4c", 0, 0.1854, 0.25], ["Hf", "8f", 0, 0.1369, 0.5684], ["O", "4c", 0, 0.7718, 0.25], ["O", "8f", 0, 0.049, 0.1136], ["O", "8f", 0, 0.3063, 0.0672]], "relaxed_in": "r²SCAN", "starting_structure": "a guess, made by putting other elements into another crystal's structure, and relaxing or resizing it with learned potentials"}, "values": {"filled_shells": {"Hf 5d": {"electrons_per_atom": 1.7, "centre_eV": -2.92, "lower_mark_eV": -4.2, "upper_mark_eV": -1.2}, "O 2p": {"electrons_per_atom": 5.1, "centre_eV": -1.92, "lower_mark_eV": -3.9, "upper_mark_eV": -0.5}}, "shares_within_0.3_eV_of_the_valence_band_top_percent": {"O 2p": 95, "Hf 5d": 2, "the rest": 3}, "shares_within_0.3_eV_of_the_conduction_band_bottom_percent": {"Hf 5d": 80, "O 2p": 6, "the rest": 14}, "shares_of_the_highest_filled_state_percent": {"O 2p": 95, "Hf 5d": 2, "the rest": 3}, "shares_of_the_lowest_empty_state_percent": {"Hf 5d": 6, "O 2p": 2, "the rest": 92}}, "ground_state": {"method": "r²SCAN", "program": "our DFT code", "energy_above_hull_meV_per_atom": 42, "magnetic_order": "none"}, "run_times": {"this_property": ["Our DFT code, r²SCAN single point with density of states (16 atoms, 147 k-points, 1,350-point k-mesh for the density of states): 21 s on 16 vCPUs (AMD EPYC)."]}}